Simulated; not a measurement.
{"series": "Tensile strength of grain boundaries of Ni (fcc) with Tl", "what_changes": "the boundary, and with it the coverage", "about": "These values are gathered from the members' own records, and the series may have further members that aren't given here. A pair of members is compared in the methods that have both. The methods disagree on it if two put it in opposite orders, each by more than any stated margin, and it's otherwise too close to tell if one is within that margin. Signs are counted likewise. A percentage is null where the mean size is within the margin. Agreement between methods doesn't show that they're right.", "quantities": [{"quantity": "the ideal tensile strength, in GPa", "methods_and_checks": ["Plane-wave PAW DFT in VASP 6.6.1 (our patched build, which its runs name), at 0 K, without vibrations or spin–orbit coupling. A periodic bicrystal is stretched along its boundaries' normal, with its width held at the bulk's and no shear strain, and its atoms are relaxed at each step. The strength is the highest normal stress on that path. r²SCAN, PBEsol and RPBE each have a path of their own, on their own lattice and with their own random shaking. The cell is too small for a crack or a dislocation to start locally, so this is an ideal strength, far above a real one. In our tests, other shaking and a finer k-mesh changed 15 strengths of six boundaries by a median 2%, but one by over 10% (Cu with Bi), and moved Cu's stresses before the peak by up to 9% of its strength, and Al's by about 5%. Merely rerunning an Ir boundary that rearranges changed its strength by up to 12%. Doubling the cell's narrow side lowered the strength of Mo's Σ5 (310) by 11%, and made the Σ3 (111) of Mo and W give way sooner too, but didn't change that of NiAl's Σ5 (310). A second code, our DFT code, with the unstretched cell's height and shear relaxed, gave seven r²SCAN strengths from 5% lower to 0.5% higher. This sort passed its lab check, of the sign of a guest's effect in metals, but with no margin. By the median of two or three boundaries, r²SCAN had the right sign for 36 of 37 pairs of guest and metal that mechanical tests find embrittled, and for 4 of 6 that they find strengthened. Three of those six changes are within 2% of zero, and it wrongly has Th weaken Ir by about 30%. Two more pairs had too few values. Most of the measurements are loose, and the strengths' sizes are unchecked."], "members": [{"member": "Σ5 (210)[001] symmetric tilt boundary, at 7.4 atoms per nm²"}, {"member": "Σ5 (310)[001] symmetric tilt boundary, at 5.2 atoms per nm²"}]}, {"quantity": "its change from that of the clean boundary, in per cent", "methods_and_checks": ["Plane-wave PAW DFT in VASP 6.6.1 (our patched build, which its runs name), at 0 K, without vibrations or spin–orbit coupling. A periodic bicrystal is stretched along its boundaries' normal, with its width held at the bulk's and no shear strain, and its atoms are relaxed at each step. The strength is the highest normal stress on that path. r²SCAN, PBEsol and RPBE each have a path of their own, on their own lattice and with their own random shaking. The cell is too small for a crack or a dislocation to start locally, so this is an ideal strength, far above a real one. In our tests, other shaking and a finer k-mesh changed 15 strengths of six boundaries by a median 2%, but one by over 10% (Cu with Bi), and moved Cu's stresses before the peak by up to 9% of its strength, and Al's by about 5%. Merely rerunning an Ir boundary that rearranges changed its strength by up to 12%. Doubling the cell's narrow side lowered the strength of Mo's Σ5 (310) by 11%, and made the Σ3 (111) of Mo and W give way sooner too, but didn't change that of NiAl's Σ5 (310). A second code, our DFT code, with the unstretched cell's height and shear relaxed, gave seven r²SCAN strengths from 5% lower to 0.5% higher. This sort passed its lab check, of the sign of a guest's effect in metals, but with no margin. By the median of two or three boundaries, r²SCAN had the right sign for 36 of 37 pairs of guest and metal that mechanical tests find embrittled, and for 4 of 6 that they find strengthened. Three of those six changes are within 2% of zero, and it wrongly has Th weaken Ir by about 30%. Two more pairs had too few values. Most of the measurements are loose, and the strengths' sizes are unchecked."], "members": [{"member": "Σ5 (210)[001] symmetric tilt boundary, at 7.4 atoms per nm²"}, {"member": "Σ5 (310)[001] symmetric tilt boundary, at 5.2 atoms per nm²"}]}]}